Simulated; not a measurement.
{"series": "On bare Cu₂O(111), one Cu atom takes 1 Cl and then one NH₃ after another", "what_changes": "their number", "about": "These values are gathered from the members' own records, and the series may have further members that aren't given here. A pair of members is compared in the methods that have both. The methods disagree on it if two put it in opposite orders, each by more than any stated margin, and it's otherwise too close to tell if one is within that margin. Signs are counted likewise. A percentage is null where the mean size is within the margin. Agreement between methods doesn't show that they're right.", "quantities": [{"quantity": "the energy for the atom to leave with its ligands, in eV", "methods_and_checks": ["A model of a step in thermal atomic layer etching. Materials and reagents are varied systematically, so this pair needn't be a known or workable etch. Each value is the energy of its equation's right side less the left, so a large positive one is a very unfavourable step. What isn't in square brackets is a gas. Each gas is the one written molecule, though some would condense or form dimers, as those of Al and Ga do strongly. Plane-wave PAW DFT, with no zero-point terms. Learned potentials proposed the structures, r²SCAN+rVV10 converged them, and any other method is a single point on those. RPBE has no dispersion term, so can put a state that dispersion binds, as it does a large adsorbed molecule, far too high. This sort of step hasn't been checked against measurements on surfaces. With two or more ligands on the atom, one search alone can miss a far lower form. "], "members": [{"member": "1", "note": "[Cu with 1 Cl and 1 NH₃, 1 H] → [vacancy, 1 H] + CuCl(NH₃). With 1 Cl and 1 NH₃, 1 of the surface's own O has changed site. That state's energy includes this, on which the methods can differ much. With 1 Cl and 1 NH₃, the Cu atom has moved 6.5 Å from its site. With 1 Cl and 1 NH₃, a ligand is mainly bonded to a neighbouring Cu atom. In the surface with 1 Cl and 1 NH₃ on its Cu atom and 1 H on its O atoms, the gap has all but closed in r²SCAN+rVV10, and the methods can differ much over that. Around the vacancy, 1 of the surface's own O has changed site. That state's energy includes this, on which the methods can differ much. In the surface without its Cu atom and with 1 H in its place, the gap has all but closed in r²SCAN+rVV10, and the methods can differ much over that. In r²SCAN+rVV10 the vacancy can heal by 0.2 eV. RPBE and rev-vdW-DF2 are less sure here. Its own record lists a doubt.", "r²SCAN+rVV10": 2.72, "HSE06-D3(BJ)": 2.97, "rev-vdW-DF2": 2.28, "RPBE": 1.34}, {"member": "2", "note": "[Cu with 1 Cl and 2 NH₃, 1 H] → [vacancy, 1 H] + CuCl(NH₃)₂. In r²SCAN+rVV10 another spin of the surface lies within 0.3 eV, which the other methods didn't calculate and may prefer. With 1 Cl and 2 NH₃, 1 of the surface's own O has changed site. That state's energy includes this, on which the methods can differ much. With 1 Cl and 2 NH₃, the Cu atom has moved 5.5 Å from its site, and is already partly removed. With 1 Cl and 2 NH₃, a ligand is mainly bonded to a neighbouring Cu atom. In the surface with 1 Cl and 2 NH₃ on its Cu atom and 1 H on its O atoms, the gap has all but closed in r²SCAN+rVV10, and the methods can differ much over that. Around the vacancy, 1 of the surface's own O has changed site. That state's energy includes this, on which the methods can differ much. In the surface without its Cu atom and with 1 H in its place, the gap has all but closed in r²SCAN+rVV10, and the methods can differ much over that. By a learned potential, the surface with 1 Cl and 2 NH₃ on its Cu atom and 1 H on its O atoms is metastable by about 0.2 eV. In r²SCAN+rVV10 the vacancy can heal by 0.2 eV. RPBE and rev-vdW-DF2 are less sure here. Its own record lists a doubt.", "r²SCAN+rVV10": 3.01, "HSE06-D3(BJ)": 3.4, "rev-vdW-DF2": 2.75, "RPBE": 1.85}], "agreement": {"margin": 0.03, "all methods but RPBE": {"on_each_member's_sign": {"agree": 2, "disagree": 0}, "on_each_pair's_order": {"agree": 1, "disagree": 0}}, "all methods": {"on_each_member's_sign": {"agree": 2, "disagree": 0}, "on_each_pair's_order": {"agree": 1, "disagree": 0}}, "HSE06-D3(BJ) against r²SCAN+rVV10": {"on_each_member's_sign": {"agree": 2, "disagree": 0}, "on_each_pair's_order": {"agree": 1, "disagree": 0}, "mean_difference": 0.32, "mean_absolute_difference_as_percent_of_the_mean_size": 11.2, "mean_absolute_difference_in_changes_between_members_as_percent_of_their_mean_size": 48.3}, "rev-vdW-DF2 against r²SCAN+rVV10": {"on_each_member's_sign": {"agree": 2, "disagree": 0}, "on_each_pair's_order": {"agree": 1, "disagree": 0}, "mean_difference": -0.35, "mean_absolute_difference_as_percent_of_the_mean_size": 12.2, "mean_absolute_difference_in_changes_between_members_as_percent_of_their_mean_size": 62.1}, "RPBE against r²SCAN+rVV10": {"on_each_member's_sign": {"agree": 2, "disagree": 0}, "on_each_pair's_order": {"agree": 1, "disagree": 0}, "mean_difference": -1.27, "mean_absolute_difference_as_percent_of_the_mean_size": 44.3, "mean_absolute_difference_in_changes_between_members_as_percent_of_their_mean_size": 75.9}}}, {"quantity": "the energy of the whole removal from the bulk crystal, in eV", "methods_and_checks": ["A model of a step in thermal atomic layer etching. Materials and reagents are varied systematically, so this pair needn't be a known or workable etch. Each value is the energy of its equation's right side less the left, so a large positive one is a very unfavourable step. What isn't in square brackets is a gas. Each gas is the one written molecule, though some would condense or form dimers, as those of Al and Ga do strongly. Plane-wave PAW DFT, with no zero-point terms. Learned potentials proposed the structures, r²SCAN+rVV10 converged them, and any other method is a single point on those. RPBE has no dispersion term, so can put a state that dispersion binds, as it does a large adsorbed molecule, far too high. This sort of step hasn't been checked against measurements on surfaces. With two or more ligands on the atom, one search alone can miss a far lower form. "], "members": [{"member": "1", "note": "[Cu's share of the crystal] + HCl + NH₃ → CuCl(NH₃) + 0.5 H₂O. Its own record lists a doubt.", "r²SCAN+rVV10": -0.14, "HSE06-D3(BJ)": -0.27, "rev-vdW-DF2": -0.34, "RPBE": -0.75}, {"member": "2", "note": "[Cu's share of the crystal] + HCl + 2 NH₃ → CuCl(NH₃)₂ + 0.5 H₂O. Its own record lists a doubt.", "r²SCAN+rVV10": -0.42, "HSE06-D3(BJ)": -0.49, "rev-vdW-DF2": -0.51, "RPBE": -0.69}], "agreement": {"margin": 0.03, "all methods but RPBE": {"on_each_member's_sign": {"agree": 2, "disagree": 0}, "on_each_pair's_order": {"agree": 1, "disagree": 0}}, "all methods": {"on_each_member's_sign": {"agree": 2, "disagree": 0}, "on_each_pair's_order": {"agree": 0, "disagree": 1}}, "HSE06-D3(BJ) against r²SCAN+rVV10": {"on_each_member's_sign": {"agree": 2, "disagree": 0}, "on_each_pair's_order": {"agree": 1, "disagree": 0}, "mean_difference": -0.1, "mean_absolute_difference_as_percent_of_the_mean_size": 35.7, "mean_absolute_difference_in_changes_between_members_as_percent_of_their_mean_size": 21.4}, "rev-vdW-DF2 against r²SCAN+rVV10": {"on_each_member's_sign": {"agree": 2, "disagree": 0}, "on_each_pair's_order": {"agree": 1, "disagree": 0}, "mean_difference": -0.145, "mean_absolute_difference_as_percent_of_the_mean_size": 51.8, "mean_absolute_difference_in_changes_between_members_as_percent_of_their_mean_size": 39.3}, "RPBE against r²SCAN+rVV10": {"on_each_member's_sign": {"agree": 2, "disagree": 0}, "on_each_pair's_order": {"agree": 0, "disagree": 1}, "mean_difference": -0.44, "mean_absolute_difference_as_percent_of_the_mean_size": 157.1, "mean_absolute_difference_in_changes_between_members_as_percent_of_their_mean_size": 121.4}}}]}